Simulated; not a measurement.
{"title": "Ordered monolayers of R–SO₃H (R = butyl) on bare Ag(111)", "method": "Plane-wave PAW DFT in VASP 6.6.1, at 0 K with no vibrations. rev-vdW-DF2 relaxed the structures, and r²SCAN+rVV10, optB88-vdW and BEEF-vdW are single points on those. The three vdW-DFs use VASP's recommended PAW datasets at 500 eV, and r²SCAN+rVV10 harder ones at 600 eV. The single points have real-space projectors, a dipole correction and on a metal a finer mesh of k-points than the relaxations. Smearing is Gaussian, of 0.15 eV on a metal and otherwise 0.03, and energies are extrapolated to none. At each density, rigid molecules with extended chains were packed from random starts, the learned potential PET-MAD-S with D3 relaxed and varied the best of those, and DFT relaxed the lowest few. The free molecule is the lowest of up to four conformers, with its chain extended.", "known_errors": "This kind of calculation missed our marks against measured monolayers, each of which was compared at its measured density, or else at the one with the lowest energy per molecule. For 33 layers the change of work function was off by 0.5 to 0.6 eV (69 to 87%, by the functional), mostly too negative, which is about as poor as guessing one value. Only 8 of those were measured from a clean face, and there rev-vdW-DF2 was off by 0.4 eV (56%). The tilts of 22 were off by 23° (109%), mostly too large. The thicknesses of 13 were off by 18%, and the densities of 18 by 19%, both mostly too small. The energies are unchecked. A second, harder search of 55 random layers found a packing over 0.1 eV lower for 3 of them, by up to 0.3 eV (16%). It moved their changes of work function, which depend strongly on the packing, by about 0.14 eV (12%) on average, and by up to 1.6 eV. Finer k-points moved 16 layers' energies by at most 0.02 eV (0.3% on average). The layer is a perfect crystal with at most three molecules in its cell, on a flat face. So small a cell can space the heads unevenly, which overstates a layer's crowding. A real layer has disordered chains, domains and pinholes, and may rebuild the face, as thiolates do on Cu, Ag and Au by binding adatoms. The search started from the stated form of the head, with acidic protons free to move, so another form may be lower. No barrier to forming the layer, or to its falling apart, was calculated. The energies leave out the entropy that a gas loses on binding, and any solvent, so they don't by themselves say which density forms. ", "face": {"name": "bare Ag(111)", "made": "The slab was cut from the bulk crystal, with 4 atomic layers. The lowest 2 are held at the bulk's places. It keeps the lattice constants of r²SCAN+rVV10, and was relaxed again in each layer's own cell."}, "molecule": {"formula": "C₄H₁₀O₃S", "smiles": "OS(=O)(=O)CCCC", "R": "butyl"}, "equation": "R–SO₃H → RSO₃* + ½ H₂", "notation": "* marks what is on the face, and a negative energy is downhill from the clean face and the gas. A tilt is from the face's normal, and the thickness runs from the clean face's highest atom to each molecule's highest, both other than H, and is averaged over the cell's molecules. The change of work function is that of the vacuum level over the face, against that under the slab.", "layers": [{"molecules_per_nm²": 4.63, "area_per_molecule_Å²": 21.6, "molecules_in_the_cell": 1, "k_points": "10×10", "energy_of_the_equation_per_molecule_eV": {"rev-vdW-DF2": -1.05, "r²SCAN+rVV10": -1.39, "optB88-vdW": -1.34, "BEEF-vdW": -0.73}, "energy_per_area_in_rev-vdW-DF2_eV_per_nm²": -4.9, "change_of_work_function_eV": {"rev-vdW-DF2": -1.16, "r²SCAN+rVV10": -1.09, "optB88-vdW": -1.13, "BEEF-vdW": -0.9}, "work_function_of_the_clean_slab_eV": {"rev-vdW-DF2": 4.77, "r²SCAN+rVV10": 4.53, "optB88-vdW": 4.78, "BEEF-vdW": 4.64}, "tilt_of_each_tail_degrees": [41], "thickness_Å": 7.2, "gauche_bonds_within_the_cell's_tails": 0, "each_molecule's_bonds_to_the_face_Å": ["O–Ag 2.27, O–Ag 2.30, O–Ag 2.36"], "packings_relaxed_with_the_potential": 59, "DFT's_other_packings_above_it_eV_per_molecule": [0.1, 0.12]}, {"molecules_per_nm²": 3.97, "area_per_molecule_Å²": 25.2, "molecules_in_the_cell": 2, "k_points": "4×9", "energy_of_the_equation_per_molecule_eV": {"rev-vdW-DF2": -1.09, "r²SCAN+rVV10": -1.39, "optB88-vdW": -1.38, "BEEF-vdW": -0.82}, "energy_per_area_in_rev-vdW-DF2_eV_per_nm²": -4.3, "change_of_work_function_eV": {"rev-vdW-DF2": -0.01, "r²SCAN+rVV10": 0.06, "optB88-vdW": 0.07, "BEEF-vdW": 0.21}, "work_function_of_the_clean_slab_eV": {"rev-vdW-DF2": 4.8, "r²SCAN+rVV10": 4.55, "optB88-vdW": 4.81, "BEEF-vdW": 4.67}, "tilt_of_each_tail_degrees": [48, 41], "thickness_Å": 6.8, "gauche_bonds_within_the_cell's_tails": 0, "each_molecule's_bonds_to_the_face_Å": ["O–Ag 2.24, O–Ag 2.33, O–Ag 2.35", "O–Ag 2.28, O–Ag 2.44, O–Ag 2.50"], "packings_relaxed_with_the_potential": 80, "DFT's_other_packings_above_it_eV_per_molecule": [0.1, 0.14]}, {"molecules_per_nm²": 3.47, "area_per_molecule_Å²": 28.8, "molecules_in_the_cell": 1, "k_points": "7×8", "energy_of_the_equation_per_molecule_eV": {"rev-vdW-DF2": -1.02, "r²SCAN+rVV10": -1.37, "optB88-vdW": -1.3, "BEEF-vdW": -0.62}, "energy_per_area_in_rev-vdW-DF2_eV_per_nm²": -3.6, "change_of_work_function_eV": {"rev-vdW-DF2": -0.74, "r²SCAN+rVV10": -0.71, "optB88-vdW": -0.76, "BEEF-vdW": -0.55}, "work_function_of_the_clean_slab_eV": {"rev-vdW-DF2": 4.81, "r²SCAN+rVV10": 4.57, "optB88-vdW": 4.82, "BEEF-vdW": 4.68}, "tilt_of_each_tail_degrees": [83], "thickness_Å": 5.0, "gauche_bonds_within_the_cell's_tails": 0, "each_molecule's_bonds_to_the_face_Å": ["O–Ag 2.28, O–Ag 2.35, O–Ag 2.38"], "packings_relaxed_with_the_potential": 77, "DFT's_other_packings_above_it_eV_per_molecule": [0.03, 0.04]}], "between_the_densities": {"molecules_per_nm²_with_the_lowest_energy_per_molecule": {"rev-vdW-DF2": 3.97, "r²SCAN+rVV10": 3.97, "optB88-vdW": 3.97, "BEEF-vdW": 3.97}, "one_density_is_within_0.05_eV_of_the_lowest_in_every_method": true, "energy_of_each_added_molecule_eV": {"from 3.47 to 3.97 per nm²": {"rev-vdW-DF2": -1.6, "r²SCAN+rVV10": -1.5, "optB88-vdW": -1.9, "BEEF-vdW": -2.2}, "from 3.97 to 4.63 per nm²": {"rev-vdW-DF2": -0.8, "r²SCAN+rVV10": -1.4, "optB88-vdW": -1.2, "BEEF-vdW": -0.2}}, "note": "An added molecule's energy is a small difference between two layers, which magnifies their errors several times."}, "structure_of_one_layer": {"molecules_per_nm²": 4.63, "cell_Å": [[-4.324, 2.496, 0.0], [0.0, -4.993, 0.0], [0.0, 0.0, 36.0]], "atoms_Å": ["Ag -1.44 -0.83 1.00 held", "Ag 0.00 -1.66 3.35 held", "Ag -2.89 0.00 5.74", "Ag -1.44 -0.81 8.04", "Ag -2.88 1.66 1.00 held", "Ag -1.44 0.83 3.35 held", "Ag 0.00 0.01 5.74", "Ag -2.90 1.65 8.06", "Ag 0.00 -3.33 1.00 held", "Ag -2.88 -1.66 3.35 held", "Ag -1.44 -2.50 5.74", "Ag 0.02 -3.34 8.10", "O -2.70 -3.18 10.35", "S -1.48 -2.45 10.76", "O -1.47 -1.04 10.30", "O -0.23 -3.17 10.45", "C -1.60 -2.33 12.54", "C -0.48 -1.50 13.16", "C -0.73 -1.25 14.64", "C 0.35 -0.39 15.30", "H -1.62 -3.37 12.91", "H -2.58 -1.87 12.71", "H 0.49 -2.02 13.01", "H -0.40 -0.55 12.61", "H -0.82 -2.21 15.18", "H -1.71 -0.75 14.76", "H 1.34 -0.88 15.23", "H 0.14 -0.22 16.37", "H 0.43 0.59 14.81"]}, "run_times": ["rev-vdW-DF2 relaxation of a molecule in VASP, with the learned potential PET-MAD-S choosing the steps, 3 runs (18 atoms): 219 to 421 s each on 32 vCPUs (AMD EPYC, Intel Xeon).", "single points of a molecule in VASP, in rev-vdW-DF2, optB88-vdW, BEEF-vdW (18 atoms): 311 s on 32 vCPUs (AMD EPYC).", "single points of a molecule in VASP, in r²SCAN+rVV10 (18 atoms): 372 s on 32 vCPUs (AMD EPYC).", "rev-vdW-DF2 relaxation of a molecule in VASP, with the learned potential PET-MAD-S choosing the steps (2 atoms): 160 s on 8 vCPUs (AMD EPYC).", "single points of a molecule in VASP, in rev-vdW-DF2, optB88-vdW, BEEF-vdW (2 atoms): 206 s on 8 vCPUs (AMD EPYC).", "single points of a molecule in VASP, in r²SCAN+rVV10 (2 atoms): 183 s on 8 vCPUs (AMD EPYC).", "search over packings with the learned potential PET-MAD-S and D3, 2 runs (29 to 33 atoms): 157 to 225 s each on 16 vCPUs (AMD EPYC).", "rev-vdW-DF2 relaxation in VASP, with the learned potential PET-MAD-S choosing the steps, 14 runs (12 to 33 atoms): 238 to 1,951 s each on 16 vCPUs (AMD EPYC).", "single points in VASP, in rev-vdW-DF2, optB88-vdW, BEEF-vdW, 8 runs (12 to 33 atoms): 820 to 2,401 s each on 16 vCPUs (AMD EPYC, Intel Xeon).", "single points in VASP, in r²SCAN+rVV10, 6 runs (12 to 62 atoms): 1,080 to 3,735 s each on 32 vCPUs (AMD EPYC, Intel Xeon).", "single points in VASP, in rev-vdW-DF2, with spin, 2 runs (29 to 33 atoms): 444 to 574 s each on 16 vCPUs (AMD EPYC).", "search over packings with the learned potential PET-MAD-S and D3 (62 atoms): 312 s on 32 vCPUs (Intel Xeon).", "rev-vdW-DF2 relaxation in VASP, with the learned potential PET-MAD-S choosing the steps, 3 runs (62 atoms): 1,140 to 2,274 s each on 32 vCPUs (AMD EPYC, Intel Xeon).", "single points in VASP, in rev-vdW-DF2, optB88-vdW, BEEF-vdW, 2 runs (62 atoms): 1,775 to 2,934 s each on 32 vCPUs (AMD EPYC, Intel Xeon).", "single points in VASP, in rev-vdW-DF2, with spin (62 atoms): 476 s on 32 vCPUs (AMD EPYC)."]}